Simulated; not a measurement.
{"material": "Mg", "structure_type": "space group Im-3m", "space_group": "Im-3m (229)", "method": "Plane-wave PAW DFT, on a perfect, fully ordered crystal. r²SCAN, PBEsol and RPBE each relaxed it at 0 K within its space group, and searched its primitive cell for a lower electronic or magnetic state. Each keeps its own lattice. The main method is r²SCAN, whose lattice and moments any further method takes, with no such search. Spin–orbit coupling is left out unless it's named. The values are thermal means at 295 K over the interpolated bands' Fermi surface, of both spins. ρλ is the resistivity times the mean free path if every state has the same path, and at equal specularity and reflection a lower one usually means that walls and grain boundaries cost less. Its mean is that of the mean conductivity. The ballistic conductance is per area of the named plane. Sheets are counted in the double-zone scheme where the space group sticks bands together. These values have no lab check of their own.", "conventional_cell_by_method": {"r²SCAN": {"a_A": 3.5573}, "PBEsol": {"a_A": 3.5559}, "RPBE": {"a_A": 3.617}}, "primitive_cell_in_r²SCAN": {"vectors_A": [[-1.7787, 1.7787, 1.7787], [1.7787, -1.7787, 1.7787], [1.7787, 1.7787, -1.7787]], "fractional_sites": [["Mg", 0.0, 0.0, 0.0]]}, "doubts": ["Some of these results are doubtful; see the notes after them."], "by_method": {"r²SCAN": {"rho_lambda_1e-16_ohm_m2": 9.09, "ballistic_conductance_1e15_S_m2": {"(001)": 0.801, "(110)": 0.822, "(111)": 0.832, "mean over all planes": 0.825}, "area_of_both_spins_per_A2": 33.6, "mean_speed_1e5_m_s": 12.7, "states_per_eV_and_atom": 0.387}, "PBEsol": {"rho_lambda_1e-16_ohm_m2": 8.39, "ballistic_conductance_1e15_S_m2": {"(001)": 0.874, "(110)": 0.891, "(111)": 0.901, "mean over all planes": 0.894}, "area_of_both_spins_per_A2": 36.5, "mean_speed_1e5_m_s": 12.5, "states_per_eV_and_atom": 0.422}, "RPBE": {"rho_lambda_1e-16_ohm_m2": 8.6, "ballistic_conductance_1e15_S_m2": {"(001)": 0.853, "(110)": 0.87, "(111)": 0.879, "mean over all planes": 0.872}, "area_of_both_spins_per_A2": 35.6, "mean_speed_1e5_m_s": 12.4, "states_per_eV_and_atom": 0.436}, "r²SCAN with spin–orbit coupling": {"rho_lambda_1e-16_ohm_m2": 9.12, "ballistic_conductance_1e15_S_m2": {"(001)": 0.799, "(110)": 0.82, "(111)": 0.83, "mean over all planes": 0.823}, "area_of_both_spins_per_A2": 33.5, "mean_speed_1e5_m_s": 12.7, "states_per_eV_and_atom": 0.386}, "LAK": {"rho_lambda_1e-16_ohm_m2": 9.21, "ballistic_conductance_1e15_S_m2": {"(001)": 0.79, "(110)": 0.812, "(111)": 0.822, "mean over all planes": 0.815}, "area_of_both_spins_per_A2": 33.2, "mean_speed_1e5_m_s": 12.8, "states_per_eV_and_atom": 0.378}, "TASK": {"rho_lambda_1e-16_ohm_m2": 11.3, "ballistic_conductance_1e15_S_m2": {"(001)": 0.635, "(110)": 0.663, "(111)": 0.672, "mean over all planes": 0.664}, "area_of_both_spins_per_A2": 27.1, "mean_speed_1e5_m_s": 12.5, "states_per_eV_and_atom": 0.326}, "HSE06": {"rho_lambda_1e-16_ohm_m2": 8.66, "ballistic_conductance_1e15_S_m2": {"(001)": 0.844, "(110)": 0.863, "(111)": 0.873, "mean over all planes": 0.866}, "area_of_both_spins_per_A2": 35.3, "mean_speed_1e5_m_s": 13.9, "states_per_eV_and_atom": 0.367}}, "mean_rho_lambda": {"range_across_methods_as_percent_of_their_mean": 32.0, "over_copper's_in_the_same_functional": {"r²SCAN": 1.38, "PBEsol": 1.29, "RPBE": 1.24, "r²SCAN with spin–orbit coupling": 1.38, "LAK": 1.4, "TASK": 1.72, "HSE06": 1.32}}, "sheets_in_r²SCAN_at_0_K_with_at_least_1_percent_of_the_area": [{"copies": 1, "form": "open", "percent_of_the_area": 41.0, "mean_speed_1e5_m_s": 12.7}, {"copies": 6, "form": "closed, around electrons", "percent_of_the_area": 59.0, "mean_speed_1e5_m_s": 12.6}], "percent_of_the_projected_states_within_0.1_eV_of_the_Fermi_level_in_r²SCAN": {"Mg s": 42, "Mg p": 55, "Mg d": 2}, "notes_on_the_results": {"doubts": ["In r²SCAN, PBEsol and RPBE the program warned that its phonons hadn't converged with their meshes.", "Its lattice has imaginary harmonic phonons at 295 K in PBEsol and RPBE, of up to 4.3i meV. Whether the real crystal keeps this structure wasn't calculated."]}, "run_times": ["r²SCAN relaxation of the crystal, with a search for lower electronic states, in the DFT code (1 atoms): 12 s on 32 vCPUs (Intel Xeon).", "PBEsol relaxation of the crystal, with a search for lower electronic states, in the DFT code (1 atoms): 12 s on 32 vCPUs (Intel Xeon).", "RPBE relaxation of the crystal, with a search for lower electronic states, in the DFT code (1 atoms): 11 s on 32 vCPUs (Intel Xeon).", "r²SCAN Fermi surface, in the DFT code (1 atoms): 14 s on 16 vCPUs (Intel Xeon).", "PBEsol Fermi surface, in the DFT code (1 atoms): 5 s on 16 vCPUs (AMD EPYC 9755).", "RPBE Fermi surface, in the DFT code (1 atoms): 5 s on 16 vCPUs (Intel Xeon Platinum 8488C).", "r²SCAN with spin–orbit coupling Fermi surface, in the DFT code (1 atoms): 6 s on 16 vCPUs (AMD EPYC).", "LAK Fermi surface, in the DFT code (1 atoms): 10 s on 16 vCPUs (Intel Xeon).", "TASK Fermi surface, in the DFT code (1 atoms): 5 s on 16 vCPUs (AMD EPYC).", "HSE06 Fermi surface, in the DFT code (1 atoms): 12 s on 16 vCPUs (Intel Xeon)."]}